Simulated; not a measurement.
{"formula": "NiRh6Al5", "space_group": "Cmmm", "property": "magnetic ground state among collinear orders", "method": {"name": "r²SCAN", "program": "dft", "known_error": "On metals of V to Ni other than oxides and halides in our tests, it told rightly whether a magnet has a net moment or is an antiferromagnet in 82 of 96, made strong magnets' net moments 14% too large on average, and gave moments to 13 of 22 that have no magnetic order. Its competing phases and elements may have used one too. Put on one zero, their energies agreed within 0.13 meV per atom in nine of ten, but about one magnetic run in fifty ended in another state."}, "notes": ["The moments are spins alone, and a site's is that within a sphere whose radius is about 0.4 of its atom's shortest bond.", "A label such as Rh1 counts that element's sites, in the structure's order.", "r²SCAN can give a metal moments that are too large, or that the real one lacks, and can choose the wrong order."], "caution": "Some of these results are doubtful; see the notes after them.", "structure": {"cell": {"a": 4.206, "b": 12.586, "c": 5.929}, "sites": [["Ni", "2a", 0, 0, 0], ["Rh", "4l", 0, 0.5, 0.2516], ["Rh", "8n", 0, 0.1677, 0.2506], ["Al", "2d", 0, 0, 0.5], ["Al", "4i", 0, 0.3362, 0], ["Al", "4j", 0, 0.3332, 0.5]], "relaxed_in": "r²SCAN", "starting_structure": "a guess, made by putting other elements into another crystal's structure, and relaxing or resizing it with learned potentials"}, "values": {"magnetic_order": "antiferromagnetic", "kind_of_order_is_decided_in_this_method": true, "net_moment_μB_per_formula_unit": 0.0, "site_moments_μB": {"Ni": [1.06, -1.06], "Rh1": [0.13, -0.13], "Rh2": [0.07, -0.07]}, "list_of_orders": [{"order": "the ground state's order (spins opposed in none of the Ni–Ni pairs at 4.21 Å, none at 5.93 Å and all at 6.64 Å)", "energy_meV_per_magnetic_atom": -13.5}, {"order": "parallel spins", "energy_meV_per_magnetic_atom": 0}, {"order": "spins opposed in all of the Ni–Ni pairs at 4.21 Å, all at 5.93 Å and half at 6.64 Å", "energy_meV_per_magnetic_atom": 9.4}, {"order": "spins opposed in all of the Ni–Ni pairs at 4.21 Å, none at 5.93 Å and half at 6.64 Å", "energy_meV_per_magnetic_atom": 14.9}]}, "ground_state": {"method": "r²SCAN", "program": "dft", "energy_above_hull_meV_per_atom": 0}, "notes_on_the_results": {"notes": ["By their coarse meshes of k-points, the list's energies can be several meV off.", "Spins are parallel out to 5.93 Å, and opposed in all of the Ni–Ni pairs at 6.64 Å and in none at 7.27 Å. The spins form alternating (010) layers, 6.3 Å apart.", "This is the lowest state found from seven collinear starts. The list's distances and energies, per Ni, are from rougher runs with fewer k-points, on the structure relaxed from parallel spins. With the full k-points, and relaxed only where that promised a gain, this state lies 6.7 meV per Ni below parallel spins. Relaxing this order promised next to no gain, so its structure is the one to which the parallel start relaxed. The list leaves out further states, from +21 up."]}}